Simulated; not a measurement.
{"series": "C at the grain boundaries of Ta (bcc)", "what_changes": "the boundary", "about": "These values are gathered from the members' own records, and the series may have further members that aren't given here. A pair of members is compared in the methods that have both. The methods disagree on it if two put it in opposite orders, each by more than any stated margin, and it's otherwise too close to tell if one is within that margin. Signs are counted likewise. A percentage is null where the mean size is within the margin. Agreement between methods doesn't show that they're right.", "quantities": [{"quantity": "segregation energy, in eV: the guest's lowest form at the boundary less its lowest in the bulk, so negative where it's bound", "methods_and_checks": ["r²SCAN relaxations, from a learned potential's search, with the other methods as single points on those structures, scaled to their own lattices. They're at 0 K, with one guest in a small periodic cell. In our tests on 14 cases in metals, twice the area moved the lowest segregation energy by 0.04 eV on average (6% of the mean size, and at most 0.20 eV), and the change in the work of separation by 0.05 eV on average (5% of the mean size, and at most 0.39 eV). Harder searches on other potentials found a form over 0.05 eV lower, in the bulk or at the boundary, in none of 40 random cases, and on the faces in 1 of 40. This sort missed its lab check, of segregation energies in metals. Differences between guests' enthalpies in one metal were off by 0.43 eV, or 139% of their measured size. The median of three of our higher-energy boundaries stood for a polycrystal. Ours is the lowest site's energy at 0 K, while a measurement is made hot, and averages over many sites."], "members": [{"member": "Σ3 (112)[1-10] symmetric tilt boundary", "r²SCAN": -0.49, "PBEsol": -0.52, "RPBE": -0.48}, {"member": "Σ3 (111)[1-10] symmetric tilt boundary", "r²SCAN": -0.82, "PBEsol": -0.84, "RPBE": -0.77}, {"member": "Σ5 (310)[001] symmetric tilt boundary", "r²SCAN": -0.88, "PBEsol": -1.04, "RPBE": -0.8}], "agreement": {"margin": 0.05, "all methods": {"on_each_member's_sign": {"agree": 3, "disagree": 0}, "on_each_pair's_order": {"agree": 2, "disagree": 0, "too_close_to_tell": 1}}, "PBEsol against r²SCAN": {"on_each_member's_sign": {"agree": 3, "disagree": 0}, "on_each_pair's_order": {"agree": 3, "disagree": 0}, "mean_difference": -0.07, "mean_absolute_difference_as_percent_of_the_mean_size": 9.6, "mean_absolute_difference_in_changes_between_members_as_percent_of_their_mean_size": 35.9}, "RPBE against r²SCAN": {"on_each_member's_sign": {"agree": 3, "disagree": 0}, "on_each_pair's_order": {"agree": 2, "disagree": 0, "too_close_to_tell": 1}, "mean_difference": 0.0467, "mean_absolute_difference_as_percent_of_the_mean_size": 6.4, "mean_absolute_difference_in_changes_between_members_as_percent_of_their_mean_size": 17.9}}}, {"quantity": "change in the ideal work of separation, in eV for each guest, when the boundary is parted into two free faces, with the guest in its lowest form on or just under either face", "methods_and_checks": ["r²SCAN relaxations, from a learned potential's search, with the other methods as single points on those structures, scaled to their own lattices. They're at 0 K, with one guest in a small periodic cell. In our tests on 14 cases in metals, twice the area moved the lowest segregation energy by 0.04 eV on average (6% of the mean size, and at most 0.20 eV), and the change in the work of separation by 0.05 eV on average (5% of the mean size, and at most 0.39 eV). Harder searches on other potentials found a form over 0.05 eV lower, in the bulk or at the boundary, in none of 40 random cases, and on the faces in 1 of 40. This sort passed its lab check, of the sign of a guest's effect on cohesion in metals. Most of those measurements are loose, and the size of the change is unchecked."], "members": [{"member": "Σ3 (112)[1-10] symmetric tilt boundary", "note": "In r²SCAN, on the faces, the cell without the guest is magnetic, which may be an artefact.", "r²SCAN": 0.34, "PBEsol": 0.38, "RPBE": 0.28}, {"member": "Σ3 (111)[1-10] symmetric tilt boundary", "note": "In r²SCAN, on the faces, the cell without the guest is magnetic, which may be an artefact.", "r²SCAN": 0.73, "PBEsol": 0.75, "RPBE": 0.71}, {"member": "Σ5 (310)[001] symmetric tilt boundary", "note": "In r²SCAN, on the faces, the cell without the guest is magnetic, which may be an artefact. ", "r²SCAN": 0.23, "PBEsol": 0.39, "RPBE": 0.2}], "agreement": {"margin": 0.05, "all methods": {"on_each_member's_sign": {"agree": 3, "disagree": 0}, "on_each_pair's_order": {"agree": 2, "disagree": 0, "too_close_to_tell": 1}}, "PBEsol against r²SCAN": {"on_each_member's_sign": {"agree": 3, "disagree": 0}, "on_each_pair's_order": {"agree": 2, "disagree": 0, "too_close_to_tell": 1}, "mean_difference": 0.0733, "mean_absolute_difference_as_percent_of_the_mean_size": 16.9, "mean_absolute_difference_in_changes_between_members_as_percent_of_their_mean_size": 28.0}, "RPBE against r²SCAN": {"on_each_member's_sign": {"agree": 3, "disagree": 0}, "on_each_pair's_order": {"agree": 3, "disagree": 0}, "mean_difference": -0.0367, "mean_absolute_difference_as_percent_of_the_mean_size": 8.5, "mean_absolute_difference_in_changes_between_members_as_percent_of_their_mean_size": 8.0}}}]}